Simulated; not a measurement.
{"formula": "RaH2Br4", "space_group": "Fdd2", "property": "orbital make-up of the electronic states", "method": {"name": "r²SCAN+rVV10, with Löwdin's projections of the states", "program": "our DFT code", "known_error": "In our tests on 61 crystals, our DFT code and VASP agreed within 0.05 eV on a centre and 1 point on a share nine times in ten, but another choice of orbitals often changes a share by 10 to 60% of itself, and typically moves a centre by 0.1 eV, or by 0.3 for an early metal's d and 0.7 for a metal's p."}, "notes": ["Our DFT code projects the states on free atoms' orbitals, made orthogonal by Löwdin's method, and our own script averages over energy, so counts and shares are approximate.", "A shell's centre is the mean energy of the middle 80% of its filled states, over all its element's atoms, and its marks are the means around their 10% and 90% points. Its count includes its share of the bonds, so a formally empty shell has one too.", "Energies are from the valence-band top, and states are counted down to −12 eV, or −17 for Br 4p. A shell may have gaps between its marks, so its centre is a mean and needn't be a level. Weight in a distant band can pull a mark far out, and the centre too.", "The shares of the highest filled and the lowest empty state are means over any states that are degenerate with them. Those within 0.3 eV can differ, since a flatter band nearby can outweigh that state.", "The empty d shell of Ra is projected on for the shares, and not for the counts.", "The d shell of Ra is wide enough to take in part of the neighbours' states, so its weight in the filled states can be too high.", "These states are calculated without spin–orbit coupling, which would split Br 4p.", "The remaining notes are on the crystal's structure and ground state.", "Nearly all the compounds of Ra from which the hull is built are copies of like elements' compounds, so a missing competing phase is likelier than usual.", "The gap of a halide in r²SCAN+rVV10 is typically 25 to 35% too narrow, by our tests."], "caution": "Some of these results are doubtful; see the notes after them.", "values": {"filled_shells": {"H 1s": {"electrons_per_atom": 0.6, "centre_eV": -5.09, "lower_mark_eV": -5.3, "upper_mark_eV": -4.6}, "Br 4p": {"electrons_per_atom": 5.5, "centre_eV": -1.47, "lower_mark_eV": -4.1, "upper_mark_eV": -0.5}}, "shares_within_0.3_eV_of_the_valence_band_top_percent": {"Br 4p": 98, "Ra 6d": 1, "the rest": 1}, "shares_within_0.3_eV_of_the_conduction_band_bottom_percent": {"H 1s": 10, "Br 4p": 7, "Ra 6d": 7, "the rest": 76}, "shares_of_the_highest_filled_state_percent": {"Br 4p": 99, "Ra 6d": 1, "the rest": 1}, "shares_of_the_lowest_empty_state_percent": {"H 1s": 8, "Ra 6d": 5, "Br 4p": 4, "the rest": 82}}, "structure": {"cell": {"a": 13.524, "b": 15.576, "c": 7.285}, "sites": [["Ra", "8a", 0, 0, 0], ["H", "16b", -0.0001, 0.1946, 0.4142], ["Br", "16b", 0.0762, 0.1996, -0.0702], ["Br", "16b", 0.0656, 0.114, 0.4158]], "relaxed_in": "r²SCAN+rVV10", "starting_structure": "a guess, made by putting other elements into another crystal's structure, with its cell estimated from like compounds, by learned potentials and a fit to DFT's volumes"}, "ground_state": {"method": "r²SCAN+rVV10", "program": "our DFT code", "energy_above_hull_meV_per_atom": 54, "magnetic_order": "none"}, "notes_on_the_results": {"notes": ["The rest of the states lies in shells that aren't named, such as most elements' outer s, or in no orbital, as between the atoms. At the conduction-band bottom it is so large that the named shells are a poor description. Most metals' empty p shells aren't projected on, so their neighbours' counts and shares take in part of that weight.", "The remaining notes are on the crystal's structure and ground state.", "The crystal's relaxation moved far from the starting structure."]}, "run_times": {"this_property": ["Our DFT code, r²SCAN+rVV10 single point with density of states, 2 runs (14 atoms, 5×5×5 k-mesh, 10×10×10 k-mesh for the density of states): 89 s to 1.8 min each on 16 vCPUs (Intel Xeon).", "Of these, the runs added for the analysis of the shells (methods run: r²SCAN+rVV10) used 29 vCPU-minutes.", "Of these, the runs added for the analysis of the band edges (methods run: r²SCAN+rVV10) used 24 vCPU-minutes.", "A calculation may also rest on runs that weren't added for it."]}}